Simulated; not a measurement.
{"series": "Substitutional Au at the 1/2⟨111⟩ 71° mixed dislocation in bcc elements", "what_changes": "the host", "about": "These values are gathered from the members' own records, and the series may have further members that aren't given here. A pair of members is compared in the methods that have both. The methods disagree on it if two put it in opposite orders, each by more than any stated margin, and it's otherwise too close to tell if one is within that margin. Signs are counted likewise. A percentage is null where the mean size is within the margin. Agreement between methods doesn't show that they're right.", "quantities": [{"quantity": "the binding energy at the best place found, in eV (positive for attraction)", "methods_and_checks": ["Plane-wave PAW DFT, on periodic arrays of dislocations 1 to 4 nm apart. PBEsol relaxed the structures, or RPBE those of Fe, Co and Ni, and the other methods are single points. This kind of calculation narrowly missed its check against measurements. r²SCAN gave 9 of 13 bindings within a factor of 1.5 (median error 18%), while H in Al, N in Fe, O in Ta and Ag in Al were 36 to 70% too weak. Differences between like cases had 13 of 16 signs right, but a median error of 53%, where 50% was allowed. That covers only the hosts Al, Fe, Ni, Cu, Ag, Ta and W."], "members": [{"member": "Nb", "note": "Its record lists doubts.", "PBEsol": -0.06, "r²SCAN": -0.05, "RPBE": -0.02}, {"member": "Mo", "PBEsol": 1.01, "r²SCAN": 1.05, "RPBE": 1.02}, {"member": "Ta", "PBEsol": 0.13, "r²SCAN": 0.2, "RPBE": 0.2}, {"member": "W", "PBEsol": 1.36, "r²SCAN": 1.39, "RPBE": 1.33}], "agreement": {"margin": 0.03, "all methods": {"on_each_member's_sign": {"agree": 3, "disagree": 0, "too_close_to_tell": 1}, "on_each_pair's_order": {"agree": 6, "disagree": 0}}, "r²SCAN against PBEsol": {"on_each_member's_sign": {"agree": 4, "disagree": 0}, "on_each_pair's_order": {"agree": 6, "disagree": 0}, "mean_difference": 0.0375, "mean_absolute_difference_as_percent_of_the_mean_size": 5.9, "mean_absolute_difference_in_changes_between_members_as_percent_of_their_mean_size": 3.7}, "RPBE against PBEsol": {"on_each_member's_sign": {"agree": 3, "disagree": 0, "too_close_to_tell": 1}, "on_each_pair's_order": {"agree": 6, "disagree": 0}, "mean_difference": 0.0225, "mean_absolute_difference_as_percent_of_the_mean_size": 5.9, "mean_absolute_difference_in_changes_between_members_as_percent_of_their_mean_size": 6.4}}}]}